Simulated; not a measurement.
{"property": "binding of a point defect to a dislocation", "host": "Ir", "host_structure": "fcc", "dislocation": "1/2⟨110⟩ edge dislocation", "burgers_vector": "1/2⟨110⟩, 2.71 Å long", "line": "⟨112⟩", "glide_plane": "{111}", "defect": "interstitial S", "series": ["Interstitials at the 1/2⟨110⟩ edge dislocation in Ir, by defect", "Interstitial S at the dislocations of Ir, by dislocation", "Interstitial S at the 1/2⟨110⟩ edge dislocation in fcc elements, by host"], "definition": "The defect's energy in the perfect crystal less that at its best place found at the core, each over the same cell without it, so that a positive value means attraction. The defect is defined by the atoms added and removed, and may take any shape.", "cell": "A periodic cell of 744 atoms, 9.4 Å long along the line, has two straight dislocations of opposite sign. Each lies 24 Å from the nearest other, and the cell was strained to cancel its mean normal stresses across the line, which leaves shear stresses of up to 1.7 GPa. Like dislocations repeat every 42 Å on a glide plane, which makes a split or spread core narrower than a lone one. One dislocation takes the defect.", "method": "Plane-wave PAW DFT in our DFT code, at 0 K, with no vibrations or spin–orbit coupling. Every run has a cutoff of 330 eV (the middle of its fade, and below the program's default for many elements), with our DFT code's larger frozen core for Ir, and Gaussian smearing of 0.25 eV. PBEsol relaxed the structures, at its own lattice. The values in r²SCAN and RPBE are single points on those, scaled to each one's own volume. Each supercell's energy follows our DFT code's search for lower electronic states, magnetic ones included. The reference is a perfect supercell of 288 atoms with the same length along the line. Forces are under 0.02 eV/Å, with the atoms over 11 Å across the line from the defect held, on a 1×1×2 k-mesh that is shifted by a quarter step. Half-shifted meshes of 2×2×7 and 3×3×7 in the two cells, run from the same moments with no new search, change PBEsol's binding by -0.03 eV, which is added to each method's value. They also decide between places within 0.08 eV.", "search": "At the core the learned potential PET-MAD made 72 relaxations, from unlike hollows and other places and from random leaps. DFT relaxed 2 structures: the lowest of those. The perfect crystal was searched likewise, with 1 in DFT.", "known_errors": "This kind of calculation narrowly missed its check against measurements. r²SCAN gave 9 of 13 bindings within a factor of 1.5 (median error 18%), while H in Al, N in Fe, O in Ta and Ag in Al were 36 to 70% too weak. Differences between like cases had 13 of 16 signs right, but a median error of 53%, where 50% was allowed. That covers only the hosts Al, Fe, Ni, Cu, Ag, Ta and W. In a test with embedded-atom potentials, this cell bound a vacancy 16% more strongly in Al and 26% more strongly in Cu than a cell over twice as wide. In 5 DFT repeats, a line at least half as long again changed the binding by 0.015 eV (3%) on average. In 11 random cases, a search twice as wide and from another seed changed none by over 0.03 eV (3%). On nine bindings in Al, Cu, Mo and W, eight of them in smaller cells, r²SCAN in VASP differed by 0.012 eV (2%) on average, and by at most 0.035 eV (9%). On 27 in Al, Nb and Ta it differed by 0.029 eV (4%) on average, and most for Fe, whose moments differed too: by 0.12 eV (14%) in Ta, and by 0.23 eV in Nb, where our DFT code found no binding. In 58 tests of r²SCAN, PBEsol and RPBE on small cells, these settings gave forces within 0.5% of those at 600 eV with the default cores.", "binding_energy_eV": {"PBEsol": 4.93, "r²SCAN": 5.39, "RPBE": 4.71}, "agreement": "All find attraction. They span 0.68 eV, or 14% of their mean size.", "by_place": {"about": "PBEsol's binding at each unlike place that it relaxed, on the relaxations' mesh, plus the finer meshes' change of the best place's binding. So the other rows can be 0.1 eV off.", "columns": ["x from the core's middle (Å)", "y", "the clean site's volume (% over the crystal's)", "nearest atoms", "binding (eV)"], "rows": [[-0.2, 1.2, 4.7, "5 Ir at 2.25–2.35 Å", 4.93], [-3.0, 2.1, 6.4, "6 Ir at 2.21–2.46 Å", 4.27]]}, "structures_in_PBEsol": {"about": "Of the main states. Atoms are given in Å from the guest, with z along the line, and at the core y normal to {111}. The crystal's nearest neighbours are 2.71 Å apart. An interstitial's clean site is the six nearest atoms of the clean cell. A Löwdin charge depends on its basis, and suits only a comparison of the two places.", "clean_core": {"atoms_unlike_the_crystal's_by_common_neighbour_analysis_in_4.69_ang_of_line": {"hcp": 8, "other": 9}}, "at_the_core": {"ang_from_the_core's_middle": 1.2, "side": "away from the extra half-plane (stretched)", "clean_site's_Voronoi_volume_percent_over_the_crystal's": 4.7, "nearest_atoms": "5 Ir at 2.25–2.35 Å", "host_atoms_that_moved_over_0.3_bonds": 0, "Lowdin_charge_e": 0.18, "moment_added_to_the_cell_muB": 0.0, "atoms": ["S 0.00 0.00 0.00", "Ir 0.00 0.06 2.25", "Ir 0.01 2.25 -0.11", "Ir 2.01 -0.03 -1.04", "Ir -2.01 -0.03 -1.05", "Ir 0.01 -2.28 0.54", "Ir 0.01 0.03 -2.99", "Ir -1.24 -2.34 -1.88", "Ir 1.25 -2.35 -1.88", "Ir -2.52 -2.26 0.48", "Ir 2.53 -2.27 0.48", "Ir -1.73 2.12 2.12", "Ir 1.75 2.11 2.13", "Ir -3.37 0.06 1.32", "Ir 3.37 0.04 1.33", "Ir -1.68 2.10 -2.64", "Ir 1.70 2.10 -2.64", "Ir -3.11 2.24 -0.23", "Ir 3.13 2.22 -0.22", "Ir -1.25 -2.32 2.84", "Ir 1.27 -2.32 2.84"]}, "in_the_perfect_crystal": {"nearest_atoms": "6 Ir at 2.16 Å", "host_atoms_that_moved_over_0.3_bonds": 0, "Lowdin_charge_e": 0.47, "moment_added_to_the_cell_muB": 0.0, "atoms": ["S 0.00 0.00 0.00", "Ir 0.00 -1.25 -1.76", "Ir 0.00 1.25 1.76", "Ir 1.53 -1.25 0.87", "Ir -1.53 1.25 -0.87", "Ir 1.53 1.25 -0.88", "Ir -1.53 -1.25 0.87", "Ir 0.00 -1.12 3.15", "Ir 0.00 1.12 -3.15", "Ir 2.75 1.12 1.58", "Ir 2.75 -1.12 -1.58", "Ir -2.75 -1.12 -1.58", "Ir -2.75 1.12 1.58", "Ir 0.00 -3.36 0.00", "Ir 0.00 3.36 0.00"]}}, "run_times": ["PBEsol relaxation of the host alone in the dipole's cell, with a search for lower electronic states, in our DFT code (744 atoms): 332 s on one H200.", "a search of a defect's sites and shapes, with the learned potential PET-MAD, 2 runs (288 to 744 atoms): 367 to 571 s each on 16 vCPUs (AMD EPYC).", "PBEsol relaxation of the defect in the dipole's cell, with a search for lower electronic states, in our DFT code, 2 runs (745 atoms): 337 to 348 s each on one H100.", "PBEsol single point of the host alone in the dipole's cell, on a finer mesh, in our DFT code (744 atoms): 432 s on one H100.", "PBEsol single point of the defect in the dipole's cell, on a finer mesh, in our DFT code (745 atoms): 495 s on one H100.", "r²SCAN single point of the defect in the dipole's cell, with a search for lower electronic states, in our DFT code (745 atoms): 488 s on one H100.", "r²SCAN single point of the host alone in the dipole's cell, with a search for lower electronic states, in our DFT code (744 atoms): 437 s on one H100.", "RPBE single point of the defect in the dipole's cell, with a search for lower electronic states, in our DFT code (745 atoms): 274 s on one H100.", "RPBE single point of the host alone in the dipole's cell, with a search for lower electronic states, in our DFT code (744 atoms): 259 s on one H100.", "PBEsol relaxation of the host alone in the perfect supercell, with a search for lower electronic states, in our DFT code (288 atoms): 1,248 s on 16 vCPUs (AMD EPYC).", "PBEsol relaxation of the defect in the perfect supercell, with a search for lower electronic states, in our DFT code (289 atoms): 4,523 s on 16 vCPUs (Intel Xeon).", "PBEsol single point of the host alone in the perfect supercell, on a finer mesh, in our DFT code (288 atoms): 49 s on one H200.", "PBEsol single point of the defect in the perfect supercell, on a finer mesh, in our DFT code (289 atoms): 72 s on one H100.", "r²SCAN single point of the defect in the perfect supercell, with a search for lower electronic states, in our DFT code (289 atoms): 60 s on one H100.", "r²SCAN single point of the host alone in the perfect supercell, with a search for lower electronic states, in our DFT code (288 atoms): 2,017 s on 16 vCPUs (AMD EPYC).", "RPBE single point of the defect in the perfect supercell, with a search for lower electronic states, in our DFT code (289 atoms): 32 s on one H100.", "RPBE single point of the host alone in the perfect supercell, with a search for lower electronic states, in our DFT code (288 atoms): 1,355 s on 16 vCPUs (AMD EPYC)."]}